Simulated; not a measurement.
{"series": "Pairs of an interstitial N with a defect between the sites in wurtzite GaN, at the charge +2", "what_changes": "the partner", "about": "These values are gathered from the members' own records, and the series may have further members that aren't given here. A pair of members is compared in the methods that have both. The methods disagree on it if two put it in opposite orders, each by more than any stated margin, and it's otherwise too close to tell if one is within that margin. Signs are counted likewise. A percentage is null where the mean size is within the margin. Agreement between methods doesn't show that they're right.", "quantities": [{"quantity": "the relaxation volume with the Fermi level tied to the conduction band's edge, in Å³", "methods_and_checks": ["Plane-wave PAW DFT, from supercells' stresses, with each method on its own lattice. Against measurements, and as a share of their mean size, HSE06 missed the volumes of 12 dopants in Si, Ge, GaAs and diamond by 20% on average, the pressure shifts of 16 levels in Si, Ge, GaAs and InP by 19%, and the traceless dipoles of 6 defects in Si and diamond by 26%, with every clear sign right. Most of those levels' shifts are largely the band's own. No other host was checked, and so no oxide or nitride."], "members": [{"member": "an interstitial H", "note": "In the search this pair lay above its separated parts at every Fermi level, so it isn't bound, and would last only while they can't move.", "HSE06": 28.3, "DD-r²SCAN": 27.7, "r²SCAN": 27.5}, {"member": "an interstitial N", "HSE06": 33.2, "DD-r²SCAN": 32.5, "r²SCAN": 32.9}], "agreement": {"margin": 0.7, "all methods": {"on_each_member's_sign": {"agree": 2, "disagree": 0}, "on_each_pair's_order": {"agree": 1, "disagree": 0}}, "DD-r²SCAN against HSE06": {"on_each_member's_sign": {"agree": 2, "disagree": 0}, "on_each_pair's_order": {"agree": 1, "disagree": 0}, "mean_difference": -0.65, "mean_absolute_difference_as_percent_of_the_mean_size": 2.1, "mean_absolute_difference_in_changes_between_members_as_percent_of_their_mean_size": 2.0}, "r²SCAN against HSE06": {"on_each_member's_sign": {"agree": 2, "disagree": 0}, "on_each_pair's_order": {"agree": 1, "disagree": 0}, "mean_difference": -0.55, "mean_absolute_difference_as_percent_of_the_mean_size": 1.8, "mean_absolute_difference_in_changes_between_members_as_percent_of_their_mean_size": 10.2}}}]}